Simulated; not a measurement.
{"formula": "PbUBr6", "space_group": "C2/c", "property": "a calculation that gave no result", "of": {"calculation": "an absorption spectrum", "settings": {"gap": "HSE06", "wavelength": 589, "thickness": 500}}, "method": {"name": "an absorption spectrum, for the crystal as relaxed in r²SCAN+rVV10", "program": "dft"}, "notes": ["The remaining notes are on the crystal's structure and ground state.", "A partly filled 5f shell has several states in r²SCAN, and a calculation can end in one that is up to 0.1 eV per atom above the lowest, with another gap and another ranking of the magnetic orders.", "The ground state's moments on uranium are the spins alone, without the orbital moments that spin–orbit coupling brings. The real moments on uranium, and their order, may be quite different, or they may vanish.", "The ground state leaves out spin–orbit coupling, which may narrow its gap.", "The ground state's two gaps alone don't show whether spin–orbit coupling has inverted the bands.", "With moments on an open 5f shell, the gap in r²SCAN+rVV10 was typically one to two thirds of HSE06's in our tests, both without spin–orbit coupling, which may narrow them.", "With spin–orbit coupling a gap in r²SCAN+rVV10 is usually too narrow, unless the bands are inverted, so it needn't be nearer the real one than the gap without.", "r²SCAN+rVV10 can choose the wrong magnetic order, or give one to a crystal that really has none."], "caution": "The crystal's structure or ground state is in some doubt; see the notes after the results.", "structure": {"cell": {"a": 7.457, "b": 12.655, "c": 12.734, "beta": 101.06}, "sites": [["Pb", "4e", 0, 0.078, 0.25], ["U", "4e", 0, 0.416, 0.25], ["Br", "8f", 0.1116, 0.2622, 0.1216], ["Br", "8f", 0.1127, 0.4257, 0.6264], ["Br", "8f", 0.1473, 0.0853, 0.6208]], "relaxed_in": "r²SCAN+rVV10", "starting_structure": "a guess, made by putting other elements into another crystal's structure, and relaxing or resizing it with learned potentials"}, "ground_state": {"method": "r²SCAN+rVV10", "program": "dft", "energy_above_hull_meV_per_atom": 20, "magnetic_order": "ferromagnetic", "kind_of_order_is_decided_in_this_method": false}, "notes_on_the_results": {"notes": ["The electrons settled in another state when the spectrum was calculated.", "The remaining notes are on the crystal's structure and ground state.", "The magnetic order is undecided, since the lowest states are too close to rank with confidence.", "The magnetic order is in doubt, since the runs that ranked the orders may have filled the orbitals differently."]}, "run_times": {"this_calculation": ["r²SCAN+rVV10 single point with independent-particle optics (16 atoms, 63 k-points, 1 k-point for the optics, 52 empty bands, spin-polarised): 3.5 min on 16 vCPUs (Intel Xeon)."]}}